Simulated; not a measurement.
{"reaction": "Al(CH3)2Cl + Si2Cl6 → Al(SiCl3)(CH3)Cl + SiCl3CH3", "what": "Silylation in the gas: CH3 on Al changes places with SiCl3 on the Si of Si2Cl6.", "about": "One reaction of two uncharged molecules in the gas. The first is a precursor for atomic layer or chemical vapour deposition, a fragment of one or the product of its earlier exchanges, and the other a co-reactant, etchant, by-product or radical that it may meet. Such reactions run where doses overlap, and are only analogues of those on a surface. The reaction was listed by rule, so the same pair may react faster in another way, and its molecules may never have been made. Each is taken as a monomer, though some, such as BH3 and many of Al's, dimerise. Formulas show which atoms are joined, and no multiple bonds.", "method": {"program": "PySCF 2.15.1, in Gaussian basis sets with density fitting. Elements beyond Kr have scalar-relativistic core potentials, and lighter ones no relativity.", "search": "The learned potential OrbMol-v2 searched each molecule's shapes, conformers and spins. It sought the path from random guesses with the bonds half made, and by drawing the free molecules together, and followed each saddle down on both sides. Isomers of one complex are taken to interconvert freely.", "structures": "The lowest few forms of each molecule and the lowest path's saddles were relaxed in ωB97X-D3(BJ), in def2-TZVP with def2-SVP on C and H. So were that path's intermediates, and the reactants' complex and the deepest one where the potential binds them by over 34 kJ/mol, in one whole spin. That functional also gave the harmonic vibrations (by finite differences), the dipoles, the Mayer bond orders and the Hirshfeld charges, whose free atoms are spherical, spin-restricted Hartree–Fock ones.", "energies": "Single points on those structures in def2-TZVPD, with no counterpoise correction. ωB97M-V is the main method, and each molecule has the spin that is lowest in it. Open shells are unrestricted, and so is a singlet saddle, pair's complex or molecule with a partly filled d shell, where ωB97X-D3(BJ) finds that lower. Those states were tested for stability only in that functional, from which the others start. The d⁰ molecules of Cr, Ru and Os were tested too, unless a doubt says otherwise, but are taken as open shells only where all four functionals prefer that by 8 kJ/mol or more, since exact exchange favours it. Other singlet molecules are restricted and untested. r²SCAN has no exact exchange, and usually puts barriers too low. Spin–orbit coupling is left out, but for the levels of free O, OH and halogen atoms, which are from separate first-order PBE0 runs in our DFT code.", "CCSD(T)": "On restricted Hartree–Fock orbitals with a frozen core, in def2-TZVPP, plus MP2's change on going to def2-QZVPP. It isn't extrapolated to a complete basis. Transition metals' outer s and p shells, and the d shells of Ga to Br and In to I, are correlated in these valence bases with no counterpoise correction, which overbinds their saddles and complexes (by up to 26 kJ/mol, or 39%, in a few tests in MP2).", "thermal_terms": "Ideal gases at 1 bar, of rigid rotors with unscaled harmonic vibrations, each in one conformer. The entropy of modes under about 100 cm⁻¹ is damped by Grimme's formula. All the methods share these terms.", "rates": "Transition-state theory from the free reactants over each saddle, with Eckart's tunnelling. That is in series with their meeting, as hard spheres 5 Å across, and with the products' parting, by detailed balance with such a meeting (or for a single product, with its falling apart at kT/h). They're forward rates, in the limit of high pressure, with any complex in a steady state. An error of 10 kJ/mol changes one eightfold at 300 °C. The shared entropies' error can be tenfold too, and isn't in the spread."}, "known_errors": ["Against measurements on small molecules, ωB97M-V missed three of our five marks. Its reaction enthalpies are off by 7 kJ/mol on average (8%) in 27 cases with no transition metal, which passed, and by 20 (24%) in 14 with one, which missed. Its 16 rates of abstraction are off threefold on average, which passed. Its 12 other rates are off twentyfold, and their changes between like cases by 106%, which missed. The worst are its only two of transition metals: Ti(NMe2)4 with NH3 is ten million times too slow, for no known reason, and Fe(CO)4 with H2, which changes spin, 20,000 times too fast. Its 20 activation energies are off by 7 kJ/mol (42%), which missed. In that order CCSD(T), which lacks that Ti case, is off by 6%, 16%, elevenfold, eightfold and 21%. Four more cases have no calculated rate. Nearly all the rates are of silanes and germanes, and none is of Mo, W, Ru, Rh or Ir, nor of an exchange between centres, a silylation, an addition to an oxo or a transfer of O.", "In 47 random cases with a rate, most of them small, a separate search from other random starts gave one over ten times higher in 1 (2%), by 300,000 times, and over ten times lower in 2.", "DFT refines only the potential's lowest saddle for a stage, unless that fails. "], "molecules": {"Al(CH3)2Cl": {"spin": "singlet", "reacting_bonds": ["Al–C 1.94 Å, order 1.10"], "charges_e": ["Al +0.58"], "dipole_D": 2.18, "symmetry_number": 2}, "Si2Cl6": {"spin": "singlet", "reacting_bonds": ["Si–Si 2.31 Å, order 0.90"], "charges_e": ["Si +0.24"], "dipole_D": 0.0, "symmetry_number": 6}, "Al(SiCl3)(CH3)Cl": {"spin": "singlet", "reacting_bonds": ["Al–Si 2.43 Å, order 0.83"], "charges_e": ["Al +0.49"], "dipole_D": 2.59, "symmetry_number": 1}, "SiCl3CH3": {"spin": "singlet", "reacting_bonds": ["Si–C 1.84 Å, order 1.18"], "charges_e": ["Si +0.36"], "dipole_D": 2.03, "symmetry_number": 3}}, "reaction_enthalpy_at_298_K_kJ_mol": {"ωB97M-V": -22.1, "PW6B95-D3(BJ)": -22.7, "PBE0-D3(BJ)": -23.2, "r²SCAN-D4": -20.9, "CCSD(T)": -23.4, "range": "2.5 kJ/mol, 11% of their mean size", "signs": "agree"}, "of_which_zero_point_kJ_mol": 3.7, "reaction_entropy_at_298_K_J_mol_K": 13.8, "ωB97M-V_reaction_free_energy_at_1_bar_kJ_mol": {"100 °C": -27.6, "200 °C": -29.5, "300 °C": -31.5, "400 °C": -33.5}, "paths": [{"whole_spin": "singlet", "tries": 216, "path": "The lowest found. A lower one may exist.", "stages": [{"saddle_between": "the reactants' complex and the products' complex, by descents on the potential, whose saddle is like this one", "imaginary_mode_cm-1": "123i", "enthalpy_over_the_free_reactants_at_298_K_kJ_mol": {"ωB97M-V": 99.3, "PW6B95-D3(BJ)": 88.4, "PBE0-D3(BJ)": 90.3, "r²SCAN-D4": 98.7, "range": "10.9 kJ/mol, 12% of their mean size", "signs": "agree"}, "of_which_zero_point_kJ_mol": 7.3, "entropy_at_298_K_J_mol_K": -212.5, "parting": ["Al–C 2.05 Å, order 0.68", "Si–Si 2.34 Å, order 0.89"], "forming": ["Al–Si 3.35 Å, order 0.00", "Si–C 2.23 Å, order 0.53"], "other_bonds_between_the_two": ["Al–Cl 2.38 Å, order 0.51"], "charge_on_the_first_reactants_atoms_e": 0.0, "structure_Å": "Al 0.00 0.00 0.00; C 0.26 -1.91 -0.01; H 0.23 -2.38 -1.00; H 1.24 -2.14 0.44; H -0.52 -2.37 0.62; C 1.18 1.36 -0.98; H 1.75 1.83 -1.81; H 1.99 1.14 -0.26; H 0.56 2.20 -0.62; Cl -0.29 0.95 1.86; Cl -1.20 3.32 -2.50; Si -1.19 1.31 -2.85; Cl -2.54 0.94 -4.30; Cl -2.08 0.47 -1.07; Si 0.89 0.24 -2.90; Cl 1.63 1.43 -4.42; Cl -0.07 -1.47 -3.62; Cl 2.64 -0.75 -2.33"}], "lowest_complexes_found": [{"what": "the products' complex", "enthalpy_over_the_free_reactants_at_298_K_kJ_mol": {"ωB97M-V": -69.0, "PW6B95-D3(BJ)": -72.4, "PBE0-D3(BJ)": -70.6, "r²SCAN-D4": -63.8, "range": "8.6 kJ/mol, 12% of their mean size", "signs": "agree"}, "entropy_at_298_K_J_mol_K": -172.7, "parting": ["Al–C 4.47 Å, order 0.00", "Si–Si 4.56 Å, order 0.00"], "forming": ["Al–Si 2.43 Å, order 0.83", "Si–C 1.83 Å, order 1.22"], "other_bonds_between_the_two": ["Al–Cl 2.50 Å, order 0.38"], "charge_on_the_first_reactants_atoms_e": -0.06}]}], "rates": {"°C": [100, 200, 300, 400], "log10_rate_constant_cm3_per_molecule_and_s": {"ωB97M-V": [-31.3, -28.1, -26.0, -24.5], "PW6B95-D3(BJ)": [-29.8, -26.9, -25.0, -23.6], "PBE0-D3(BJ)": [-30.1, -27.2, -25.2, -23.8], "r²SCAN-D4": [-31.3, -28.1, -26.0, -24.4], "range": [1.5, 1.2, 1.0, 0.9]}, "ωB97M-V_log10_chance_per_collision": [-21.8, -18.6, -16.5, -15.0], "ωB97M-V_limited_at_300_°C_by": "a saddle", "ωB97M-V_tunnelling_factor_at_the_highest_saddle": [1.0, 1.0, 1.0, 1.0]}, "run_times": ["search over shapes, conformers and spins, with the learned potential OrbMol-v2, 4 runs (8 to 10 atoms): 11 to 28 s each on 4 vCPUs (AMD EPYC).", "ωB97X-D3(BJ) relaxations and vibrations, and single points in four functionals, in PySCF (10 atoms): 141 s on 4 vCPUs (AMD EPYC).", "ωB97X-D3(BJ) relaxations and vibrations, and single points in four functionals, in PySCF, 3 runs (8 to 10 atoms): 155 to 576 s each on 8 vCPUs (AMD EPYC).", "search for a reaction's path, with the learned potential OrbMol-v2, 2 runs (18 atoms): 450 to 664 s each on 16 vCPUs (Intel Xeon).", "ωB97X-D3(BJ) saddle search and vibrations, and single points in four functionals, in PySCF (18 atoms): 2,226 s on 16 vCPUs (AMD EPYC).", "ωB97X-D3(BJ) relaxation of a complex, its vibrations, and single points in four functionals, in PySCF (18 atoms): 3,244 s on 16 vCPUs (Intel Xeon).", "CCSD(T) in a triple-zeta basis, and MP2 in that and a quadruple-zeta one, in PySCF, 2 runs (8 to 10 atoms): 167 to 288 s each on 8 vCPUs (AMD EPYC).", "CCSD(T) in a triple-zeta basis, and MP2 in that and a quadruple-zeta one, in PySCF, 2 runs (8 to 10 atoms): 1,275 to 1,452 s each on 16 vCPUs (AMD EPYC)."]}